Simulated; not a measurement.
{"series": "W clusters on Si(100)-(2×1), with one H on each dimer atom", "what_changes": "the number of atoms", "about": "These values are gathered from the members' own records, and the series may have further members that aren't given here. A pair of members is compared in the methods that have both. The methods disagree on it if two put it in opposite orders, each by more than any stated margin, and it's otherwise too close to tell if one is within that margin. Signs are counted likewise. A percentage is null where the mean size is within the margin. Agreement between methods doesn't show that they're right.", "quantities": [{"quantity": "energy per atom over the bulk metal, in eV", "methods_and_checks": ["Slab DFT in our DFT code, on the lowest flat and heaped clusters that a search with learned potentials and DFT found. Each semilocal method relaxed those, and any hybrid's or VASP's values are single points. A positive binding is a gain. One that breaks or much stretches a bond of the slab counts as reacted, and is used only where no other was found, or where most clusters react. A cluster is heaped if an atom sits on top of others, or stands over 1.2 Å above one and clearly further from the slab, so an upright one counts. Any other is called flat, and can be tilted, puckered or even three-dimensional. Either may be a saddle. This method missed our own marks against measurements. In r²SCAN+rVV10, dimers' binding on metals had a median error of 47% (0.09 eV; always guessing the measured median gives 34%), too strong in 6 of 14, with the right sign in 10 of 11 changes over 0.1 eV. Lone atoms' binding, nearly all on metals, had a median error of 26% (0.53 eV; always guessing the measured median gives 15%), too strong in 21 of 26, with the right sign in 48 of 62 changes over 0.1 eV. Whether the flat cluster of six is the lower gave the observed wetting in 50 of 59 pairs, and wrongly said 'wets' in 9 and 'does not wet' in 0, while guessing that metals alone are wetted gets 50. No nitride, silica or passivated face was among these. The search can miss a form's lowest cluster, and the slab, its mesh or a sheet's cell can be too small. A search of twice the effort from another seed, on 25 random pairs whose surface mostly stays intact, ended over 0.1 eV lower for 8 of 129 structures and as much higher for 1 (by at most 1.2 eV, or 11% of that one's binding against free atoms). It found 6 forms that the first hadn't, and missed 3. With a denser mesh (and a metal one layer thicker) or a wider sheet, the binding per atom of 12 clusters of four against free atoms moved by at most 0.09 eV (2%). Heaped less flat moved by at most 0.11 eV (10% of its mean size), but for one case whose new search missed the lowest heap, by 2.0 eV."], "members": [{"member": "2 atoms", "note": "The surface reacts, and a lower structure may well have been missed.", "r²SCAN+rVV10": 3.08, "PBEsol": 2.78, "rev-vdW-DF2": 2.86}, {"member": "3 atoms", "note": "The surface reacts, and a lower structure may well have been missed.", "r²SCAN+rVV10": 2.61, "PBEsol": 2.29, "rev-vdW-DF2": 2.44}], "agreement": {"margin": 0.04, "all methods": {"on_each_member's_sign": {"agree": 2, "disagree": 0}, "on_each_pair's_order": {"agree": 1, "disagree": 0}}, "PBEsol against r²SCAN+rVV10": {"on_each_member's_sign": {"agree": 2, "disagree": 0}, "on_each_pair's_order": {"agree": 1, "disagree": 0}, "mean_difference": -0.31, "mean_absolute_difference_as_percent_of_the_mean_size": 10.9, "mean_absolute_difference_in_changes_between_members_as_percent_of_their_mean_size": 4.3}, "rev-vdW-DF2 against r²SCAN+rVV10": {"on_each_member's_sign": {"agree": 2, "disagree": 0}, "on_each_pair's_order": {"agree": 1, "disagree": 0}, "mean_difference": -0.195, "mean_absolute_difference_as_percent_of_the_mean_size": 6.9, "mean_absolute_difference_in_changes_between_members_as_percent_of_their_mean_size": 10.6}}}]}